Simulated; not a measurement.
{"property": "nucleation of a metal on a surface: a small cluster, flat against heaped", "metal": "W", "atoms": 4, "substrate": "bare AlN(10-10)", "series": ["W clusters on bare AlN(10-10), by the number of atoms", "Clusters of 4 atoms on bare AlN(10-10), by the metal", "Clusters of 4 W atoms, by the substrate"], "slab": "The slab was cut from the bulk crystal, with 4 bilayers and a bare, relaxed back. The lowest 2 are held. Its cell has 96 atoms.", "method": "Plane-wave PAW DFT, with a dipole correction, a 2×2 k-mesh and 0.03 eV of Gaussian smearing, from which the energies are extrapolated to none. r²SCAN+rVV10 (cutoff 510 eV) chose the structures. PBEsol (510 eV) and rev-vdW-DF2 (510 eV) relaxed those again wherever they give a value, with no wider search. All are on r²SCAN+rVV10's lattice. HSE06+D3(BJ) (510 eV) gives single points on r²SCAN+rVV10's structures. In the DFT code each final energy had a search for lower electronic states with collinear spins, which doesn't try every magnetic order. There is no spin–orbit, zero-point or thermal term, and no vibrations were calculated. The free atom is in each method's lowest state, which needn't be the real atom's.", "search": "The learned potentials PET-MAD-S v1.6.0 and PET-OMat-S v1.0.0 (with D3) and a third one relaxed 490 random, grown and altered starts, and any that split or came within 4.3 Å of its periodic image was dropped. r²SCAN+rVV10 at 450 eV on a 1×1 k-mesh shifted off Γ began to relax 18 of their low structures, and went on with 7, of which 3 had the full settings. A potential also chose some of the relaxations' steps, but every structure here ends on DFT's own forces (at most 0.06 eV/Å, or 0.08 in the other relaxed methods).", "definitions": "A cluster is heaped if an atom sits on top of others, or stands over 1.2 Å above one and clearly further from the slab, so an upright one counts. Any other is called flat, and can be tilted, puckered or even three-dimensional. Either may be a saddle. One under which a bond of the slab has parted counts apart, as reacted. Reactions, alloying and defects weren't searched for. But for their difference, the energies are of the lower of flat and heaped, and a positive binding is a gain.", "known_errors": "This method missed our own marks against measurements. In r²SCAN+rVV10, dimers' binding on metals had a median error of 47% (0.09 eV; always guessing the measured median gives 34%), too strong in 6 of 14, with the right sign in 10 of 11 changes over 0.1 eV. Lone atoms' binding, nearly all on metals, had a median error of 26% (0.53 eV; always guessing the measured median gives 15%), too strong in 21 of 26, with the right sign in 48 of 62 changes over 0.1 eV. Whether the flat cluster of six is the lower gave the observed wetting in 50 of 59 pairs, and wrongly said 'wets' in 9 and 'does not wet' in 0, while guessing that metals alone are wetted gets 50. No nitride, silica or passivated face was among these. A search of twice the effort from another seed, on 25 random pairs of this sort, ended over 0.1 eV lower for 8 of 129 structures and as much higher for 1 (by at most 1.2 eV, or 11% of that one's binding against free atoms). It found 6 forms that the first hadn't, and missed 3. With a denser mesh (and a metal one layer thicker) or a wider sheet, the binding per atom of 12 clusters of four against free atoms moved by at most 0.09 eV (2%). Heaped less flat moved by at most 0.11 eV (10% of its mean size), but for one case whose new search missed the lowest heap, by 2.0 eV.", "doubts": ["Some of these results are doubtful; see the notes after them."], "energies_eV": {"heaped less flat, for the whole cluster (positive if flat is lower)": {"r²SCAN+rVV10": 0.67, "PBEsol": 0.29, "rev-vdW-DF2": 0.34, "HSE06+D3(BJ)": 0.62}, "binding per atom, against lone adatoms": {"r²SCAN+rVV10": 2.04, "PBEsol": 2.17, "rev-vdW-DF2": 2.16, "HSE06+D3(BJ)": 1.91}, "binding of the last atom, against a lone adatom": {"r²SCAN+rVV10": 2.55, "PBEsol": 2.59, "rev-vdW-DF2": 2.56}, "energy per atom over the bulk metal": {"r²SCAN+rVV10": 3.03, "PBEsol": 3.01, "rev-vdW-DF2": 2.83}, "binding per atom, against free atoms": {"r²SCAN+rVV10": 5.32, "PBEsol": 6.13, "rev-vdW-DF2": 5.91, "HSE06+D3(BJ)": 5.29}, "binding against two clusters, of 2 and 2 atoms": {"r²SCAN+rVV10": 2.3, "PBEsol": 2.21, "rev-vdW-DF2": 2.08, "HSE06+D3(BJ)": 2.07}}, "agreement_on_the_sign": {"heaped less flat, for the whole cluster (positive if flat is lower)": "all 4 methods agree", "binding per atom, against lone adatoms": "all 4 methods agree"}, "structures_in_r²SCAN+rVV10": {"surface_cell_ang": [[10.56, 0.0], [-4.69, 8.77]], "flat": {"shape": "planar", "raised_atoms": 0, "distances_between_neighbours_ang": [2.38, 2.38, 2.38, 2.38, 2.68], "each_atom's_nearest_in_the_slab_ang": ["N 2.02", "N 2.02", "Al 2.83, Al 2.83, N 3.09", "Al 2.82, Al 2.82"], "heights_over_the_clean_slab's_highest_atom_but_H_ang": [1.9, 1.9, 2.17, 2.39], "largest_move_of_a_slab_atom_but_H_ang": 0.26, "bader_charge_e": -0.33, "atoms'_Hirshfeld_moments_muB": [0.9, 0.9, -0.8, -0.7], "moment_of_the_cell_muB": 0.0, "highest_filled_and_lowest_empty_level_on_the_mesh_from_the_vacuum_eV": [-4.35, -3.65], "binding_within_the_cluster_lifted_off_and_frozen_eV": 12.73, "binding_of_that_frozen_cluster_to_the_slab_eV": 8.54, "distance_to_its_periodic_image_ang": 6.1, "atoms_from_its_middle_ang": ["W 1.19 0.62 -0.19", "W -1.18 -0.64 -0.19", "W -0.91 1.71 0.08", "W 0.90 -1.69 0.30"], "nearest_slab_atoms_ang": ["N 1.52 0.54 -2.18", "N -1.29 -0.96 -2.18", "Al 2.32 -1.16 -2.08", "Al -0.32 -2.57 -2.08", "Al -0.03 3.28 -2.11", "Al -2.71 1.85 -2.11", "N -1.06 1.98 -3.00", "Al -0.18 0.34 -2.99", "Al 2.62 1.83 -2.94", "Al -2.98 -1.16 -2.94", "N 1.29 -2.41 -2.98"]}, "heaped": {"shape": "three-dimensional", "raised_atoms": 1, "distances_between_neighbours_ang": [2.19, 2.43, 2.47, 2.47, 2.64, 2.65], "each_atom's_nearest_in_the_slab_ang": ["N 4.54", "N 2.06", "Al 3.08, Al 3.08", "N 2.06"], "heights_over_the_clean_slab's_highest_atom_but_H_ang": [4.15, 1.81, 2.76, 1.81], "largest_move_of_a_slab_atom_but_H_ang": 0.3, "bader_charge_e": -0.05, "atoms'_Hirshfeld_moments_muB": [0.0, 0.0, 0.0, 0.0], "moment_of_the_cell_muB": 0.0, "highest_filled_and_lowest_empty_level_on_the_mesh_from_the_vacuum_eV": [-3.88, -3.12], "binding_within_the_cluster_lifted_off_and_frozen_eV": 12.77, "binding_of_that_frozen_cluster_to_the_slab_eV": 7.83, "distance_to_its_periodic_image_ang": 8.2, "atoms_from_its_middle_ang": ["W 0.14 -0.27 1.52", "W -0.82 -1.05 -0.82", "W -0.65 1.23 0.13", "W 1.33 0.09 -0.82"], "nearest_slab_atoms_ang": ["N 2.16 -0.73 -2.52", "N -0.60 -2.20 -2.52", "Al -2.06 0.65 -2.54", "Al 0.61 2.08 -2.54", "Al 0.44 -0.82 -3.44", "Al -2.31 -2.36 -3.42", "Al 3.25 0.61 -3.42", "N -0.44 0.82 -3.57"]}}, "states_in_HSE06+D3(BJ)": {"flat": {"moment_of_the_cell_muB": 0.0, "highest_filled_and_lowest_empty_level_on_the_mesh_from_the_vacuum_eV": [-4.44, -3.39]}, "heaped": {"moment_of_the_cell_muB": 0.0, "highest_filled_and_lowest_empty_level_on_the_mesh_from_the_vacuum_eV": [-4.04, -2.78]}, "clean slab": {"band_edges_from_the_vacuum_on_a_2x2_mesh_through_Gamma_eV": [-6.3, -2.43]}, "D3's_part_of_heaped_less_flat_which_can_jump_with_coordination_eV": 0.4}, "lone_adatom": {"binding_against_the_free_atom_eV": {"r²SCAN+rVV10": 3.28, "PBEsol": 3.96, "rev-vdW-DF2": 3.75, "HSE06+D3(BJ)": 3.39}, "in_r²SCAN+rVV10": {"each_atom's_nearest_in_the_slab_ang": ["N 2.07, N 2.07"], "heights_over_the_clean_slab's_highest_atom_but_H_ang": [1.47], "largest_move_of_a_slab_atom_but_H_ang": 0.33, "bader_charge_e": 0.04, "atoms'_Hirshfeld_moments_muB": [2.0], "moment_of_the_cell_muB": 2.0, "highest_filled_and_lowest_empty_level_on_the_mesh_from_the_vacuum_eV": [-4.02, -3.0]}}, "free_atom's_unpaired_electrons": {"r²SCAN+rVV10": 6.0, "PBEsol": 6.0, "rev-vdW-DF2": 6.0, "HSE06+D3(BJ)": 6.0}, "bulk_metal_cohesive_energy_eV": {"r²SCAN+rVV10": 8.35, "PBEsol": 9.14, "rev-vdW-DF2": 8.73}, "clean_slab_in_r²SCAN+rVV10": {"band_edges_from_the_vacuum_on_a_2x2_mesh_through_Gamma_eV": [-5.83, -2.68]}, "other_runs": "Those of the lone adatom, the clean slab and the other references are in this pair's record of two atoms, and each smaller cluster's in its own.", "notes_on_the_results": {"doubts": ["The program questioned the state or energy of the heaped cluster in HSE06+D3(BJ) (dispersion_reference_change)."]}, "run_times": ["relaxations with a learned potential, and not DFT, 5 runs (100 atoms): 1 to 14 s each on one shared H100.", "search for a cluster's structures on the learned potential PET-MAD-S v1.6.0 (100 atoms): 1,019 s on 8 vCPUs (AMD EPYC).", "search for a cluster's structures on the learned potential PET-OMat-S v1.0.0 (100 atoms): 706 s on 8 vCPUs (AMD EPYC).", "r²SCAN+rVV10 points of a first look at a cluster, in the DFT code, 10 runs (100 atoms): 159 to 528 s each on 8 vCPUs (AMD EPYC, Intel Xeon).", "r²SCAN+rVV10 points of a first look at a cluster (first steps chosen on PET-MAD-S v1.6.0, corrected to them), in the DFT code, 4 runs (100 atoms): 253 to 447 s each on 8 vCPUs (AMD EPYC).", "r²SCAN+rVV10 points of a first look at a cluster (first steps chosen on PET-OMat-S v1.0.0, corrected to them), in the DFT code, 4 runs (100 atoms): 208 to 304 s each on 8 vCPUs (AMD EPYC).", "r²SCAN+rVV10 points that relax a cluster, in the DFT code, 4 runs (100 atoms): 54 to 259 s each on 8 vCPUs (AMD EPYC).", "r²SCAN+rVV10 points that relax a cluster (first steps chosen on PET-MAD-S v1.6.0, corrected to them), in the DFT code, 3 runs (100 atoms): 113 to 136 s each on 8 vCPUs (AMD EPYC).", "r²SCAN+rVV10 points that relax a cluster, with the search for lower states, in the DFT code, 2 runs (100 atoms): 270 to 297 s each on 16 vCPUs (AMD EPYC).", "r²SCAN+rVV10 points that relax a cluster, with the search for lower states (first steps chosen on PET-MAD-S v1.6.0, corrected to them), in the DFT code (100 atoms): 438 s on 16 vCPUs (AMD EPYC).", "PBEsol points that relax a cluster, with the search for lower states, in the DFT code, 2 runs (100 atoms): 227 to 260 s each on 16 vCPUs (AMD EPYC).", "rev-vdW-DF2 points that relax a cluster, with the search for lower states, in the DFT code, 2 runs (100 atoms): 195 to 268 s each on 16 vCPUs (AMD EPYC).", "HSE06+D3(BJ) single point of a cluster on its slab, with the search for lower states, in the DFT code, 2 runs (100 atoms): 37 to 48 s each on one H100.", "r²SCAN+rVV10 single points of a cluster lifted off its slab, with the search for lower states, in the DFT code, 2 runs (4 atoms): 183 to 519 s each on 8 vCPUs (AMD EPYC)."]}